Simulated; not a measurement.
{"title": "Ordered monolayers of R–NH₂ (R = phenyl) on bare anatase TiO₂(101)", "method": "Plane-wave PAW DFT in VASP 6.6.1, at 0 K with no vibrations. rev-vdW-DF2 relaxed the structures, and r²SCAN+rVV10, optB88-vdW and BEEF-vdW are single points on those. The three vdW-DFs use VASP's recommended PAW datasets at 500 eV, and r²SCAN+rVV10 harder ones at 600 eV. The single points have real-space projectors, a dipole correction and on a metal a finer mesh of k-points than the relaxations. Smearing is Gaussian, of 0.15 eV on a metal and otherwise 0.03, and energies are extrapolated to none. At each density, rigid molecules with extended chains were packed from random starts, the learned potential PET-MAD-S with D3 relaxed and varied the best of those, and DFT relaxed the lowest few. The free molecule is the lowest of up to four conformers, with its chain extended. A second search on the potential began from the lowest arrangements of the heads and their protons that it had found with ethyl tails.", "known_errors": "This kind of calculation missed our marks against measured monolayers, each of which was compared at its measured density, or else at the one with the lowest energy per molecule. For 33 layers the change of work function was off by 0.5 to 0.6 eV (69 to 87%, by the functional), mostly too negative, which is about as poor as guessing one value. Only 8 of those were measured from a clean face, and there rev-vdW-DF2 was off by 0.4 eV (56%). The tilts of 22 were off by 23° (109%), mostly too large. The thicknesses of 13 were off by 18%, and the densities of 18 by 19%, both mostly too small. The energies are unchecked. A second, harder search of 55 random layers found a packing over 0.1 eV lower for 3 of them, by up to 0.3 eV (16%). It moved their changes of work function, which depend strongly on the packing, by about 0.14 eV (12%) on average, and by up to 1.6 eV. Finer k-points moved 16 layers' energies by at most 0.02 eV (0.3% on average). The layer is a perfect crystal with at most three molecules in its cell, on a flat face. So small a cell can space the heads unevenly, which overstates a layer's crowding. A real layer has disordered chains, domains and pinholes, and may rebuild the face, as thiolates do on Cu, Ag and Au by binding adatoms. The search started from the stated form of the head, with acidic protons free to move, so another form may be lower. No barrier to forming the layer, or to its falling apart, was calculated. The energies leave out the entropy that a gas loses on binding, and any solvent, so they don't by themselves say which density forms. ", "face": {"name": "bare anatase TiO₂(101)", "made": "The slab was cut from the bulk crystal, with 4 corrugated layers, of which the lowest is held. Its back is bare and relaxed. It keeps the lattice constants of r²SCAN+rVV10, and was relaxed again in each layer's own cell."}, "molecule": {"formula": "C₆H₇N", "smiles": "Nc1ccccc1", "R": "phenyl"}, "equation": "R–NH₂ → RNH₂*", "notation": "* marks what is on the face, and a negative energy is downhill from the clean face and the gas. A tilt is from the face's normal, and the thickness runs from the clean face's highest atom to each molecule's highest, both other than H, and is averaged over the cell's molecules. The change of work function is that of the vacuum level over the face, against that under the slab. It leaves out band bending.", "layers": [{"molecules_per_nm²": 5.17, "area_per_molecule_Å²": 19.3, "molecules_in_the_cell": 2, "k_points": "3×3", "energy_of_the_equation_per_molecule_eV": {"rev-vdW-DF2": -1.0, "r²SCAN+rVV10": -1.17, "optB88-vdW": -1.24, "BEEF-vdW": -0.48}, "energy_per_area_in_rev-vdW-DF2_eV_per_nm²": -5.2, "change_of_work_function_eV": {"rev-vdW-DF2": -2.34, "r²SCAN+rVV10": -2.37, "optB88-vdW": -2.35, "BEEF-vdW": -2.34}, "tilt_of_each_tail_degrees": [26, 26], "thickness_Å": 5.1, "each_molecule's_bonds_to_the_face_Å": ["N–Ti 2.37", "N–Ti 2.37"], "packings_relaxed_with_the_potential": 236, "DFT's_other_packings_above_it_eV_per_molecule": [0.05, 0.1]}, {"molecules_per_nm²": 3.45, "area_per_molecule_Å²": 29.0, "molecules_in_the_cell": 2, "k_points": "2×3", "energy_of_the_equation_per_molecule_eV": {"rev-vdW-DF2": -1.35, "r²SCAN+rVV10": -1.48, "optB88-vdW": -1.58, "BEEF-vdW": -1.03}, "energy_per_area_in_rev-vdW-DF2_eV_per_nm²": -4.6, "change_of_work_function_eV": {"rev-vdW-DF2": -1.76, "r²SCAN+rVV10": -1.78, "optB88-vdW": -1.77, "BEEF-vdW": -1.74}, "tilt_of_each_tail_degrees": [61, 39], "thickness_Å": 4.1, "each_molecule's_bonds_to_the_face_Å": ["N–Ti 2.37", "N–Ti 2.39"], "packings_relaxed_with_the_potential": 240, "DFT's_other_packings_above_it_eV_per_molecule": [0.03, 0.06]}, {"molecules_per_nm²": 2.58, "area_per_molecule_Å²": 38.7, "molecules_in_the_cell": 1, "k_points": "3×3", "energy_of_the_equation_per_molecule_eV": {"rev-vdW-DF2": -1.38, "r²SCAN+rVV10": -1.53, "optB88-vdW": -1.61, "BEEF-vdW": -1.07}, "energy_per_area_in_rev-vdW-DF2_eV_per_nm²": -3.6, "change_of_work_function_eV": {"rev-vdW-DF2": -1.48, "r²SCAN+rVV10": -1.5, "optB88-vdW": -1.49, "BEEF-vdW": -1.46}, "tilt_of_each_tail_degrees": [61], "thickness_Å": 3.5, "each_molecule's_bonds_to_the_face_Å": ["N–Ti 2.36"], "packings_relaxed_with_the_potential": 190, "DFT's_other_packings_above_it_eV_per_molecule": [0.0, 0.07]}], "between_the_densities": {"molecules_per_nm²_with_the_lowest_energy_per_molecule": {"rev-vdW-DF2": 2.58, "r²SCAN+rVV10": 2.58, "optB88-vdW": 2.58, "BEEF-vdW": 2.58}, "one_density_is_within_0.05_eV_of_the_lowest_in_every_method": true, "energy_of_each_added_molecule_eV": {"from 2.58 to 3.45 per nm²": {"rev-vdW-DF2": -1.2, "r²SCAN+rVV10": -1.4, "optB88-vdW": -1.5, "BEEF-vdW": -0.9}, "from 3.45 to 5.17 per nm²": {"rev-vdW-DF2": -0.3, "r²SCAN+rVV10": -0.5, "optB88-vdW": -0.5, "BEEF-vdW": 0.6}}, "note": "An added molecule's energy is a small difference between two layers, which magnifies their errors several times."}, "structure_of_one_layer": {"molecules_per_nm²": 5.17, "cell_Å": [[1.888, 5.124, 0.0], [-7.55, 0.0, 0.0], [0.0, 0.0, 36.0]], "atoms_Å": ["O -3.78 1.53 1.00 held", "Ti -3.78 3.12 1.88 held", "O -5.66 3.63 1.66 held", "O -3.78 5.08 2.40 held", "Ti -3.78 0.34 2.41 held", "O -3.78 2.17 3.38 held", "O -5.66 5.03 4.47", "Ti 0.00 1.65 5.34", "O -5.66 2.07 5.39", "O 0.00 3.56 5.98", "Ti -5.66 3.94 6.05", "O 0.00 0.62 6.89", "O -5.66 3.53 8.03", "Ti 0.01 0.20 8.85", "O -5.66 0.60 8.93", "O 0.00 2.08 9.53", "Ti -5.66 2.48 9.61", "O -5.65 4.27 10.42", "O -5.67 2.04 11.56", "Ti -5.67 3.88 12.42", "O 0.01 4.28 12.46", "O 0.01 0.62 13.22", "Ti -5.62 1.11 13.16", "O -5.63 2.78 13.96", "O -0.00 1.53 1.00 held", "Ti -0.00 3.12 1.88 held", "O -1.89 3.63 1.66 held", "O -0.00 5.08 2.40 held", "Ti -0.00 0.34 2.41 held", "O -0.00 2.17 3.38 held", "O -1.89 5.03 4.47", "Ti -3.77 1.65 5.34", "O -1.89 2.07 5.39", "O -3.77 3.56 5.98", "Ti -1.89 3.94 6.05", "O -3.77 0.62 6.89", "O -1.88 3.53 8.03", "Ti -3.77 0.20 8.85", "O -1.88 0.60 8.93", "O -3.77 2.08 9.53", "Ti -1.88 2.48 9.61", "O -1.88 4.27 10.42", "O -1.89 2.04 11.56", "Ti -1.90 3.88 12.42", "O -3.77 4.28 12.46", "O -3.77 0.62 13.22", "Ti -1.84 1.11 13.16", "O -1.85 2.78 13.96", "N -2.16 0.07 15.27", "C -1.43 0.09 16.50", "C -1.08 -1.09 17.14", "C -0.49 -1.06 18.40", "C -0.22 0.15 19.03", "C -0.51 1.33 18.36", "C -1.11 1.31 17.09", "H -2.38 -0.90 14.99", "H -3.06 0.53 15.41", "H -1.31 -2.04 16.66", "H -0.25 -1.99 18.91", "H 0.24 0.18 20.02", "H -0.28 2.29 18.82", "H -1.35 2.23 16.56", "N -5.93 0.07 15.27", "C -5.20 0.09 16.50", "C -4.88 1.31 17.09", "C -4.29 1.33 18.36", "C -3.99 0.15 19.03", "C -4.26 -1.06 18.40", "C -4.85 -1.09 17.14", "H -6.16 -0.90 14.99", "H -6.84 0.53 15.41", "H -5.12 2.23 16.56", "H -4.05 2.29 18.82", "H -3.54 0.18 20.02", "H -4.03 -1.99 18.91", "H -5.09 -2.04 16.66"]}, "run_times": ["rev-vdW-DF2 relaxation of a molecule in VASP, with the learned potential PET-MAD-S choosing the steps (14 atoms): 173 s on 32 vCPUs (AMD EPYC).", "single points of a molecule in VASP, in rev-vdW-DF2, optB88-vdW, BEEF-vdW (14 atoms): 214 s on 32 vCPUs (AMD EPYC).", "single points of a molecule in VASP, in r²SCAN+rVV10 (14 atoms): 139 s on 32 vCPUs (AMD EPYC).", "search over packings with the learned potential PET-MAD-S and D3, 12 runs (68 to 100 atoms): 264 to 1,029 s each on 32 vCPUs (AMD EPYC, Intel Xeon).", "rev-vdW-DF2 relaxation in VASP, with the learned potential PET-MAD-S choosing the steps, 12 runs (62 to 100 atoms): 513 to 1,085 s each on 32 vCPUs (AMD EPYC, Intel Xeon).", "rev-vdW-DF2 relaxation in VASP, with the learned potential PET-MAD-S choosing the steps, 3 runs (48 atoms): 684 to 793 s each on 16 vCPUs (AMD EPYC).", "single points in VASP, in rev-vdW-DF2, optB88-vdW, BEEF-vdW, 4 runs (62 to 100 atoms): 475 to 901 s each on 32 vCPUs (AMD EPYC).", "single points in VASP, in r²SCAN+rVV10, 5 runs (48 to 100 atoms): 857 to 1,668 s each on 32 vCPUs (AMD EPYC).", "single points in VASP, in rev-vdW-DF2, with spin, 3 runs (62 to 100 atoms): 396 to 628 s each on 32 vCPUs (AMD EPYC, Intel Xeon).", "single points in VASP, in rev-vdW-DF2, optB88-vdW, BEEF-vdW (48 atoms): 740 s on 16 vCPUs (AMD EPYC).", "search over packings with the learned potential PET-MAD-S and D3, 6 runs (58 to 62 atoms): 244 to 487 s each on 16 vCPUs (AMD EPYC, Intel Xeon)."]}